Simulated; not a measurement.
{"formula": "Y3PtZn3Ge2", "space_group": "P-62m", "property": "plasma frequency and Fermi velocity", "method": {"name": "r²SCAN", "program": "The DFT code and BoltzTraP2 26.3.1", "known_error": "In our tests on 28 metals, its plasma frequencies missed the measured ones by 13% in the median and were mostly too high, most of all in the magnets Fe and FeSn, at 1.7 and 2.6 times the measured."}, "notes": ["BoltzTraP2 interpolated the bands from 126 irreducible k-points. The sums over the Fermi surface are at 300 K, without spin–orbit coupling. The plasma frequency is Drude's, unscreened. All electrons are taken to have one mean free path λ, which isn't calculated. Correlations that make electrons heavier are left out."], "structure": {"cell": {"a": 6.961, "c": 4.207}, "sites": [["Y", "3f", 0.4129, 0, 0], ["Pt", "1a", 0, 0, 0], ["Zn", "3g", 0.7653, 0, 0.5], ["Ge", "2d", "1/3", "2/3", 0.5]], "relaxed_in": "r²SCAN", "starting_structure": "a guess, made by putting other elements into another crystal's structure, and relaxing or resizing it with learned potentials"}, "values": {"plasma_frequency_eV": 2.72, "rms_fermi_velocity_1e5_m_per_s": 3.89, "resistivity_times_mean_free_path_1e-16_ohm_m2": 28.8, "lowest_plasma_frequency_eV": 2.52, "highest_plasma_frequency_eV": 3.06, "resistivity_times_mean_free_path_along_best_axis_1e-16_ohm_m2": 23.4, "resistivity_times_mean_free_path_along_worst_axis_1e-16_ohm_m2": 32.5}, "ground_state": {"method": "r²SCAN", "program": "dft", "energy_above_hull_meV_per_atom": 0, "magnetic_order": "none"}, "notes_on_the_results": {"notes": ["The plasma frequency is 2.52 eV in the ab plane and 3.06 along c, with a root mean square of 2.72. On their own k-mesh, these sums have 0.37 states per eV and atom at the Fermi level.", "The resistivity times λ is 32.5 × 10⁻¹⁶ Ω m² in the ab plane and 23.4 along c, with a harmonic mean of 28.8."]}, "run_times": {"this_property": ["r²SCAN single point with band energies (9 atoms, 360 k-points, bands at 48 k-points): 21 s on 4 vCPUs (AMD EPYC).", "r²SCAN single point with band energies, 2 runs (9 atoms, 360 k-points): 11 s (bands at 126 k-points) and 19 s (bands at 320 k-points) on 16 vCPUs (AMD EPYC).", "BoltzTraP2, band interpolation and Boltzmann transport, 2 runs (9 atoms, 5 bands): 4 s (126 irreducible k-points) and 5 s (48 irreducible k-points) on 4 vCPUs (AMD EPYC).", "Together these used 10 vCPU-minutes."]}}